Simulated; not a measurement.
{"material": "P6₃/mmc Ti(10-11) on P4mm BaTiO₃(100)", "family": "metals on semiconductors and insulators", "design": {"substrate": "BaTiO3", "film": "Ti", "fit": 1}, "method": "One abrupt interface between two stoichiometric slabs in vacuum, at 0 K, with the film strained to the substrate. Indices are on the axes of each space group's standard setting. Each crystal was relaxed beforehand in r²SCAN+rVV10 in VASP. The learned potential PET-MAD ranked its faces and endings, and with D3 chose the arrangement, and but for magnetic metals and some other magnets set the film's thinning and inner displacements and each slab's far face, which DFT holds as they are. r²SCAN+rVV10 in our DFT code (PAW, 480 eV, dipole correction) relaxed up to 6 Å on each side of the interface, and the same atoms of each slab alone, for up to three pairs of endings. The values are those of the pair with the highest work of separation less the cost of its two cuts, which is the potential's less what the bare slabs gain in DFT. Band edges are those of the unstrained bulk crystals in HSE06, plus any spin–orbit shift from r²SCAN in VASP, lined up by the atoms' potentials in each slab's middle, and followed to the interface along any field there.", "check_against_measurements": {"summary": "The barriers were compared with published measurements on 249 pairs, whatever face was measured and with a pair's two barriers related by its measured gap, and were 0.45 eV off for electrons and 0.53 for holes (root mean square), with the largest misses on wide gaps. Their differences between two substrates under one metal beat predicting none, though for electrons only narrowly without the gaps of over 5 eV, but those between two metals on one substrate didn't: they were 0.44 eV off against 0.38, though 70% of those measured at 0.2 eV or more had the right sign. The works were compared with those of 62 pairs, mostly from liquid drops on ceramics or glass and then raised by 28% (the median by which the solid metals' calculated surface energies exceed their liquids' measured surface tensions), and were 0.76 J/m² too high on average, most of all on nitrides, SiC and diamond, and their differences were worse than predicting none (1.04 against 0.54 J/m²). The dipole is unchecked. Where two metals' barriers were calculated to differ by 0.65 eV or more, the measured difference was typically a third of that, so a ranking of metals is the calculation's, and may not hold in real contacts. The 25 electron barriers that were calculated at 0.6 eV or less, with 1.5 eV or more for holes, were 0.5 eV too low on average. About a fifth of the library was added after this comparison: most of its magnets, ordered alloys and semimetals, every crystal of over 24 atoms, and those with Pr, Nd or a noble gas. Eleven electron barriers with those metals, seven of them Cr's, were then 0.77 eV off, or 0.43 without Cr on BN, which was 2.2 eV too low. Three more were stopped unfinished.", "properties": {"electron barrier": {"bar": "missed, with an error in a change of substrate of 0.63 eV, against a bar of 0.40 and 1.31 for predicting no change", "least_change_taken_as_resolved": "0.65 eV"}, "hole barrier": {"bar": "missed, with an error in a change of substrate of 0.80 eV, against a bar of 0.40 and 1.71 for predicting no change", "least_change_taken_as_resolved": "0.8 eV"}}, "failed": {"a barrier's change between two metals on one substrate": "an error of 0.44 eV, against a bar of 0.40 and 0.38 for predicting no change", "work of separation": "an error in a change of 1.04 J/m², against a bar of 0.45 and 0.54 for predicting no change"}}, "known_limit": "Against measurements of liquid metals on crystals with a gap, this method's works of separation did worse than predicting no change. They are those of ideal, clean faces, and can be many times the measured ones, above all on diamond, SiC and nitrides.", "warnings": ["Nothing tests how far the two crystals would react in time, or whether this interface could be grown. Other faces, endings or oxygen contents can give very different values."], "caution": "Some of these results are doubtful; see the notes after them.", "substrate": {"formula": "BaTiO3", "space_group": "P4mm", "lattice_lengths_A": [3.976, 3.976, 4.038], "face": "(100)", "cells_in_the_ending": 1, "outer_planes_before_relaxing": "TiO₂, BaO at 2.0 Å", "on_the_relaxed_bare_face": "each element's outermost atom lies at a depth of 0.0 Å for O, 0.1 Å for Ti and 1.9 Å for Ba", "hse06_gap_eV": 3.28, "r2scan_rvv10_gap_without_spin_orbit_coupling_eV": 2.21, "spin_orbit_coupling_included": true, "bare_ionisation_energy_eV": 7.45, "bare_electron_affinity_eV": 4.17}, "film": {"formula": "Ti", "space_group": "P6_3/mmc", "lattice_lengths_A": [2.93, 2.93, 4.638], "face": "(10-11)", "cells_in_the_ending": 1, "outer_planes_before_relaxing": "Ti, Ti at 0.4 Å, Ti at 2.2 Å, Ti at 2.6 Å", "note": "The lattice lengths are the unstrained crystal's, and the bare levels the strained film's.", "bare_work_function_eV": 3.91}, "fit": "3 cells of Ti(10-11) on 3 of BaTiO₃(100), with [11-2-3] along [011], in 48.2 Å² and 111 atoms; the film is strained by +4.0% and −0.4% in the plane and −2.2% along its normal", "values": {"electron_barrier_eV": 0.04, "hole_barrier_eV": 3.25, "work_of_separation_J_per_m2": 3.33, "shortest_distance_across_A": 2.0, "interface_dipole_eV": -0.3}, "standard_errors": {"electron_barrier_eV": 0.2, "hole_barrier_eV": 0.2, "interface_dipole_eV": 0.2}, "definitions": {"electron_barrier_eV": "The substrate's conduction edge less the Fermi level.", "hole_barrier_eV": "The Fermi level less the substrate's valence edge.", "work_of_separation_J_per_m2": "The energy to part the interface into two relaxed slabs, with the film still strained.", "shortest_distance_across_A": "The shortest distance between an atom of the substrate and one of the film.", "interface_dipole_eV": "How far joining raises the film's levels against the substrate's, from where a common vacuum level puts them.", "standard_errors": "Rough allowances for tied endings, a field in a slab, charge in r²SCAN's bands or a semimetal's gap on the k-mesh. They aren't statistical, and leave out the method's own error."}, "search": ["the learned potential PET-MAD, with D3's dispersion, relaxed 32 placings of 2 pairs of endings, and has a work of separation of 3.68 J/m² for this one", "BaTiO₃ ends, before relaxing and in one cell of its face, in TiO₂, BaO at 2.0 Å", "Ti ends, before relaxing and in one cell of its face, in Ti, Ti at 0.4 Å, Ti at 2.2 Å, Ti at 2.6 Å"], "other_endings": [], "bonding": "shortest distance across 2.00 Å (Ti–O, the film's atom first); contacts within 1.17 times their covalent radii and 0.7 Å of both atoms' shortest: Ti–O 20.8 per nm² at 2.00–2.33 Å, Ti–Ti 4.2 per nm² at 2.59–2.76 Å", "structure": {"cell_A": [[3.976, 4.038, 0.0], [-7.952, 4.038, 0.0], [0.0, 0.0, 44.8]], "symbols": "Ba O Ti O O Ba O Ti O O Ba O Ti O O Ba O Ti O O Ba O Ti O O Ba O Ti O O Ba O Ti O O Ba O Ti O O Ba O Ti O O Ba O Ti O O Ba O Ti O O Ba O Ti O O Ba O Ti O O Ba O Ti O O Ba O Ti O O Ti Ti Ti Ti Ti Ti Ti Ti Ti Ti Ti Ti Ti Ti Ti Ti Ti Ti Ti Ti Ti Ti Ti Ti Ti Ti Ti Ti Ti Ti Ti Ti Ti Ti Ti Ti", "substrate_atoms": 75, "positions_from_the_learned_potential_A": [[-3.97, 4.06, 7.06], [-2.0, 6.01, 7.02], [-1.97, 6.11, 8.91], [-5.97, 3.97, 8.92], [-3.98, 6.02, 8.93], [-3.97, 4.05, 10.97], [-1.99, 6.01, 10.96], [-1.99, 6.13, 12.93], [-5.96, 3.95, 12.93], [-3.98, 6.01, 12.93], [-3.98, 4.05, 14.92], [-1.99, 6.01, 14.92], [-1.99, 6.13, 16.91], [-5.96, 3.95, 16.91], [-3.98, 6.01, 16.91], [-3.98, 4.05, 18.89], [-1.99, 6.01, 18.89], [-2.0, 6.09, 20.86], [-5.97, 3.98, 20.91], [-3.99, 6.02, 20.9], [-3.98, 4.01, 22.78], [-2.03, 5.99, 22.85], [-1.96, 6.03, 24.84], [-5.96, 4.01, 24.8], [-4.0, 6.17, 25.21], [0.01, 0.02, 7.06], [-5.97, 6.01, 7.02], [2.0, 2.07, 8.91], [1.99, 3.97, 8.92], [-0.01, 1.98, 8.93], [0.0, 0.01, 10.97], [-5.97, 6.01, 10.96], [1.99, 2.09, 12.93], [1.99, 3.95, 12.93], [0.0, 1.97, 12.93], [0.0, 0.01, 14.92], [-5.96, 6.01, 14.92], [1.99, 2.09, 16.91], [1.99, 3.95, 16.91], [0.0, 1.97, 16.91], [0.0, 0.01, 18.89], [-5.96, 6.01, 18.89], [1.99, 2.06, 20.8], [1.99, 3.97, 20.89], [0.01, 1.98, 20.9], [-7.94, 4.03, 22.81], [1.96, 2.03, 22.93], [-5.83, 5.93, 24.81], [1.26, 3.44, 25.42], [-0.44, 1.18, 25.46], [0.01, 4.06, 7.06], [-2.0, 1.97, 7.02], [-1.97, 2.07, 8.91], [-1.99, 3.97, 8.92], [-0.01, 6.02, 8.93], [0.0, 4.05, 10.97], [-1.99, 1.97, 10.96], [-1.99, 2.09, 12.93], [-1.99, 3.95, 12.93], [0.0, 6.01, 12.93], [0.0, 4.05, 14.92], [-1.99, 1.97, 14.92], [-1.99, 2.09, 16.91], [-1.99, 3.95, 16.91], [0.0, 6.01, 16.91], [0.0, 4.05, 18.89], [-1.99, 1.97, 18.89], [-1.98, 2.05, 20.82], [-1.98, 3.96, 20.9], [0.01, 6.03, 20.92], [0.03, 4.07, 22.84], [-1.94, 1.95, 22.93], [-2.03, 2.24, 24.84], [-1.88, 4.09, 24.97], [-3.98, 2.11, 24.91], [0.21, 1.93, 37.78], [1.66, 4.48, 37.37], [2.08, 2.29, 35.79], [-0.4, 0.82, 35.34], [1.4, 4.08, 33.58], [-1.09, 2.58, 33.18], [-0.63, 0.46, 31.4], [0.88, 2.95, 31.02], [-1.44, 2.14, 29.2], [2.96, 3.33, 28.82], [0.36, 2.44, 26.97], [2.08, 4.63, 26.8], [-2.45, 3.27, 37.78], [-1.0, 5.83, 37.37], [-0.57, 3.63, 35.79], [-3.05, 2.16, 35.34], [-1.25, 5.43, 33.58], [-3.74, 3.93, 33.18], [-3.28, 1.8, 31.4], [-1.75, 4.32, 31.05], [-3.83, 3.68, 29.32], [0.17, 4.56, 28.9], [-1.9, 4.07, 27.08], [-4.02, 2.36, 26.89], [-5.1, 4.62, 37.78], [-3.65, 7.17, 37.37], [-3.23, 4.98, 35.79], [-5.71, 3.51, 35.34], [-3.9, 6.78, 33.58], [-6.4, 5.28, 33.18], [-5.93, 3.15, 31.4], [-4.44, 5.7, 31.01], [-6.63, 4.95, 29.15], [-2.28, 6.21, 28.74], [-4.47, 5.29, 27.13], [-7.1, 3.81, 26.47]], "relaxed_positions_A": [[-3.97, 4.06, 7.06], [-2.0, 6.01, 7.02], [-1.97, 6.11, 8.91], [-5.97, 3.97, 8.92], [-3.98, 6.02, 8.93], [-3.97, 4.05, 10.97], [-1.99, 6.01, 10.96], [-1.99, 6.13, 12.93], [-5.96, 3.95, 12.93], [-3.98, 6.01, 12.93], [-3.98, 4.05, 14.92], [-1.99, 6.01, 14.92], [-1.99, 6.13, 16.91], [-5.96, 3.95, 16.91], [-3.98, 6.01, 16.91], [-3.98, 4.05, 18.89], [-1.99, 6.01, 18.89], [-2.0, 6.05, 20.87], [-5.97, 4.0, 20.92], [-3.99, 6.03, 20.9], [-3.99, 4.0, 22.79], [-2.02, 6.0, 22.88], [-1.99, 6.03, 24.85], [-5.98, 4.01, 24.9], [-4.01, 6.15, 25.17], [0.01, 0.02, 7.06], [-5.97, 6.01, 7.02], [2.0, 2.07, 8.91], [1.99, 3.97, 8.92], [-0.01, 1.98, 8.93], [0.0, 0.01, 10.97], [-5.97, 6.01, 10.96], [1.99, 2.09, 12.93], [1.99, 3.95, 12.93], [0.0, 1.97, 12.93], [0.0, 0.01, 14.92], [-5.96, 6.01, 14.92], [1.99, 2.09, 16.91], [1.99, 3.95, 16.91], [0.0, 1.97, 16.91], [0.0, 0.01, 18.89], [-5.96, 6.01, 18.89], [1.98, 2.03, 20.81], [1.99, 3.98, 20.9], [0.01, 1.99, 20.91], [-7.94, 4.01, 22.8], [1.97, 2.02, 22.96], [-5.86, 5.94, 24.84], [1.24, 3.47, 25.43], [-0.42, 1.21, 25.49], [0.01, 4.06, 7.06], [-2.0, 1.97, 7.02], [-1.97, 2.07, 8.91], [-1.99, 3.97, 8.92], [-0.01, 6.02, 8.93], [0.0, 4.05, 10.97], [-1.99, 1.97, 10.96], [-1.99, 2.09, 12.93], [-1.99, 3.95, 12.93], [0.0, 6.01, 12.93], [0.0, 4.05, 14.92], [-1.99, 1.97, 14.92], [-1.99, 2.09, 16.91], [-1.99, 3.95, 16.91], [0.0, 6.01, 16.91], [0.0, 4.05, 18.89], [-1.99, 1.97, 18.89], [-1.98, 2.03, 20.83], [-1.98, 3.98, 20.91], [0.02, 6.03, 20.93], [0.02, 4.07, 22.83], [-1.92, 1.94, 22.94], [-2.03, 2.21, 24.83], [-1.87, 4.08, 25.0], [-3.97, 2.15, 24.9], [0.22, 1.95, 37.83], [1.67, 4.5, 37.43], [2.09, 2.31, 35.84], [-0.39, 0.84, 35.39], [1.42, 4.11, 33.63], [-1.08, 2.61, 33.23], [-0.61, 0.48, 31.46], [0.87, 2.99, 31.07], [-1.44, 2.16, 29.28], [2.96, 3.36, 28.89], [0.35, 2.5, 26.99], [2.08, 4.65, 26.87], [-2.43, 3.29, 37.83], [-0.98, 5.85, 37.43], [-0.56, 3.65, 35.84], [-3.04, 2.18, 35.39], [-1.23, 5.45, 33.63], [-3.73, 3.95, 33.23], [-3.27, 1.83, 31.46], [-1.74, 4.35, 31.08], [-3.77, 3.7, 29.29], [0.17, 4.58, 28.95], [-1.93, 4.12, 27.08], [-4.02, 2.29, 26.9], [-5.08, 4.64, 37.83], [-3.63, 7.19, 37.43], [-3.21, 5.0, 35.84], [-5.69, 3.53, 35.39], [-3.89, 6.8, 33.63], [-6.38, 5.3, 33.23], [-5.92, 3.17, 31.46], [-4.45, 5.69, 31.04], [-6.65, 5.0, 29.15], [-2.25, 6.27, 28.77], [-4.52, 5.28, 27.16], [-7.16, 3.79, 26.55]], "largest_force_eV_per_A": 0.038}, "notes_on_the_results": {"warnings": ["The Fermi level has reached r²SCAN's own conduction band, whose carriers hold it back, so the barriers are less sure. The edges are read just behind the relaxed atoms.", "The crystals have begun to react or mix, and the values include that. These atoms have lost at least half of their shortest bonds to their own crystal, and are bonded to the other: 1 O of BaTiO₃ (from Ti to Ti)."]}, "run_times": ["structure search with the learned potential PET-MAD and D3 (111 atoms): 253 s on 16 vCPUs (AMD EPYC).", "r²SCAN+rVV10 potentials and edges of a bulk crystal in our DFT code (5 atoms): 7 s on 16 vCPUs (Intel Xeon).", "HSE06 band edges of a bulk crystal in our DFT code (5 atoms): 14 s on 16 vCPUs (Intel Xeon).", "r²SCAN+rVV10 relaxation of a slab in our DFT code, 3 runs (36 to 111 atoms): 55 to 353 s each on 16 vCPUs (AMD EPYC).", "r²SCAN+rVV10 single point of a slab in our DFT code, 3 runs (36 to 111 atoms): 41 to 234 s each on 16 vCPUs (AMD EPYC)."]}